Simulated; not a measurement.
{"formula": "PrHoSe3", "space_group": "Cmcm", "property": "electric field gradients and quadrupole couplings", "method": {"name": "r²SCAN+rVV10", "program": "our DFT code", "known_error": "In our tests on 74 crystals, 83 quadrupole couplings of various elements lay typically 10% from the measured ones, and within 25% four times in five, though small ones can be far off."}, "notes": ["The gradients are for atoms at rest. Vzz is the tensor's principal value of largest size. A site's number counts its element's sites in the structure's order.", "The remaining notes are on the crystal's structure and ground state.", "Pr and Ho are calculated as trivalent, with their 4f electrons held in the core, so those moments and levels are left out. Their PAW files are pslibrary's, regenerated with an added f projector that was set by agreement with VASP."], "caution": "Some of these results are doubtful; see the notes after them.", "values": {"sites": {"Pr": {"Vzz_1e21_V_per_m2": null}, "Ho": {"Vzz_1e21_V_per_m2": null}, "Se1": {"Vzz_1e21_V_per_m2": 4.61, "asymmetry": 0.87, "Vzz_axis": "along b"}, "Se2": {"Vzz_1e21_V_per_m2": -4.63, "asymmetry": 0.01, "Vzz_axis": "at 68° to its shortest bond (to Ho)"}}}, "structure": {"cell": {"a": 4.044, "b": 13.152, "c": 10.006}, "sites": [["Pr", "4c", 0, 0.252, 0.25], ["Ho", "4a", 0, 0, 0], ["Se", "4c", 0, 0.9133, 0.25], ["Se", "8f", 0, 0.3564, 0.5637]], "relaxed_in": "r²SCAN+rVV10", "starting_structure": "a guess, made by putting other elements into another crystal's structure, and relaxing or resizing it with learned potentials"}, "ground_state": {"method": "r²SCAN+rVV10", "program": "our DFT code", "energy_above_hull_meV_per_atom": 0, "magnetic_order_without_4f_moments": "none"}, "notes_on_the_results": {"notes": ["In 10²¹ V/m², Vzz comes out as −7.27 (asymmetry 0.72) at Pr and −7.01 (asymmetry 0.24) at Ho. That isn't given as a value, since the 4f electrons are frozen as a round shell, which leaves out their own gradient.", "By Löwdin's projections, Se1's p orbital along the axis of Vzz holds 1.55 electrons, and the two across it 1.59 each on average; Se2's p orbital along the axis of Vzz holds 1.63 electrons, and the two across it 1.56 each on average. These counts move charge from anions to cations, so they compare only between sites with like neighbours, and to about 0.03 electron. In our tests an imbalance of under 0.2 electron followed the gradient poorly.", "Where the asymmetry is near 1, Vzz's sign and axis say little.", "The remaining notes are on the crystal's structure and ground state.", "At its size, the gap in r²SCAN+rVV10 is typically 20 to 40% too narrow, by our tests, and can be under half the real one."]}, "run_times": {"this_property": ["Our DFT code, r²SCAN+rVV10 single point with electric field gradients (10 atoms, 162 k-points): 12 s on 4 vCPUs (AMD EPYC).", "Our DFT code, r²SCAN+rVV10 single point (10 atoms, 162 k-points): 16 s on 4 vCPUs (AMD EPYC).", "Together these used 1.9 vCPU-minutes."]}}